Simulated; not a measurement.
{"property": "binding of a point defect to a dislocation", "host": "Mo", "host_structure": "bcc", "dislocation": "1/2⟨111⟩ 71° mixed dislocation", "burgers_vector": "1/2⟨111⟩, 2.71 Å long", "line": "⟨111⟩", "glide_plane": "{110}", "defect": "Mn in place of Mo", "series": ["Substitutes for Mo, and its vacancy, at the 1/2⟨111⟩ 71° mixed dislocation in Mo, by defect", "Mn in place of Mo at the dislocations of Mo, by dislocation", "Substitutional Mn at the 1/2⟨111⟩ 71° mixed dislocation in bcc elements, by host"], "definition": "The defect's energy in the perfect crystal less that at its best place found at the core, each over the same cell without it, so that a positive value means attraction. The defect is defined by the atoms added and removed, and may take any shape.", "cell": "A periodic cell of 609 atoms, 8.1 Å long along the line, has two straight dislocations of opposite sign. Each lies 22 Å from the nearest other, and the cell was strained to cancel its mean normal stresses across the line, which leaves shear stresses of up to 0.6 GPa. One dislocation takes the defect.", "method": "Plane-wave PAW DFT in our DFT code, at 0 K, with no vibrations or spin–orbit coupling. Every run has a cutoff of 330 eV (the middle of its fade, and below the program's default for many elements) and Gaussian smearing of 0.25 eV. PBEsol relaxed the structures, at its own lattice. The values in r²SCAN and RPBE are single points on those, scaled to each one's own volume. Each supercell's energy follows our DFT code's search for lower electronic states, magnetic ones included. The reference is a perfect supercell of 216 atoms with the same length along the line. Forces are under 0.02 eV/Å, with the atoms over 11 Å across the line from the defect held, on a 1×1×2 k-mesh that is shifted by a quarter step. Half-shifted meshes of 1×2×6 and 3×3×8 in the two cells, run from the same moments with no new search, change PBEsol's binding by +0.02 eV, which is added to each method's value. They also decide between places within 0.08 eV.", "search": "At the core the learned potential PET-OMat made 33 relaxations, from unlike sites and from random leaps. DFT relaxed 5 structures: the lowest of those and some sites picked for their strain or bonding. The perfect crystal was searched likewise, with 1 in DFT.", "known_errors": "This kind of calculation narrowly missed its check against measurements. r²SCAN gave 9 of 13 bindings within a factor of 1.5 (median error 18%), while H in Al, N in Fe, O in Ta and Ag in Al were 36 to 70% too weak. Differences between like cases had 13 of 16 signs right, but a median error of 53%, where 50% was allowed. That covers only the hosts Al, Fe, Ni, Cu, Ag, Ta and W. In a test with embedded-atom potentials, this cell bound a vacancy 9% more strongly in W and 9% more strongly in Fe than a cell over twice as wide. In 5 DFT repeats, a line at least half as long again changed the binding by 0.015 eV (3%) on average. In 11 random cases, a search twice as wide and from another seed changed none by over 0.03 eV (3%). On nine bindings in Al, Cu, Mo and W, eight of them in smaller cells, r²SCAN in VASP differed by 0.012 eV (2%) on average, and by at most 0.035 eV (9%). On 27 in Al, Nb and Ta it differed by 0.029 eV (4%) on average, and most for Fe, whose moments differed too: by 0.12 eV (14%) in Ta, and by 0.23 eV in Nb, where our DFT code found no binding. In 58 tests of r²SCAN, PBEsol and RPBE on small cells, these settings gave forces within 0.5% of those at 600 eV with the default cores.", "doubts": ["Some of these results are doubtful; see the notes after them."], "binding_energy_eV": {"PBEsol": 1.04, "r²SCAN": 0.58, "RPBE": 0.78}, "agreement": "All find attraction. They span 0.46 eV, or 58% of their mean size.", "by_place": {"about": "PBEsol's binding at each unlike place that it relaxed, on the relaxations' mesh, plus the finer meshes' change of the best place's binding. So the other rows can be 0.1 eV off.", "columns": ["x from the core's middle (Å)", "y", "the clean site's volume (% over the crystal's)", "nearest atoms", "binding (eV)"], "rows": [[-1.2, -0.7, -3.4, "9 Mo at 2.35–2.93 Å", 1.04], [1.2, -0.6, -3.1, "9 Mo at 2.35–2.93 Å", 1.01], [0.0, -2.8, -4.9, "14 Mo at 2.55–3.09 Å", 0.38], [-1.4, 1.9, 12.4, "12 Mo at 2.64–3.29 Å", 0.08], [-18.5, 0.2, 0.0, "14 Mo at 2.69–3.10 Å", 0.03, "between the dislocations"]]}, "structures_in_PBEsol": {"about": "Of the main states. Atoms are given in Å from the guest, with z along the line, and at the core y normal to {110}. The crystal's nearest neighbours are 2.71 Å apart. A Löwdin charge depends on its basis, and suits only a comparison of the two places.", "clean_core": {"atoms_unlike_the_crystal's_by_common_neighbour_analysis_in_2.71_ang_of_line": {"other": 4}}, "at_the_core": {"ang_from_the_core's_middle": 1.3, "side": "the extra half-plane's (compressed)", "clean_site's_Voronoi_volume_percent_over_the_crystal's": -3.4, "nearest_atoms": "9 Mo at 2.35–2.93 Å", "ang_off_its_site": 0.17, "host_atoms_that_moved_over_0.3_bonds": 0, "Lowdin_charge_e": 0.29, "moment_added_to_the_cell_muB": 0.0, "atoms": ["Mn 0.00 0.00 0.00", "Mo 2.20 0.25 0.80", "Mo -2.22 0.36 -0.80", "Mo -1.23 -2.00 0.93", "Mo 1.19 -2.07 -0.93", "Mo 0.03 0.15 2.68", "Mo 0.02 0.13 -2.69", "Mo -0.25 2.47 1.17", "Mo -0.26 2.47 -1.46", "Mo 2.28 0.20 -1.83", "Mo -1.24 -2.02 -1.76", "Mo -2.28 0.33 1.86", "Mo 1.19 -2.07 1.76", "Mo 2.84 2.58 -0.31"]}, "in_the_perfect_crystal": {"nearest_atoms": "14 Mo at 2.70–3.10 Å", "ang_off_its_site": 0.0, "host_atoms_that_moved_over_0.3_bonds": 0, "Lowdin_charge_e": 0.42, "moment_added_to_the_cell_muB": 2.2, "guest's_Hirshfeld_moment_muB": 2.09, "atoms": ["Mn 0.00 0.00 0.00", "Mo -1.27 -2.20 0.90", "Mo -2.54 0.00 -0.90", "Mo 2.54 0.00 0.90", "Mo 1.27 2.20 -0.90", "Mo 1.27 -2.20 -0.90", "Mo 0.00 0.00 -2.70", "Mo 0.00 0.00 2.70", "Mo -1.27 2.21 0.90", "Mo 1.26 -2.19 1.79", "Mo -1.26 -2.19 -1.79", "Mo -1.26 2.19 -1.79", "Mo 2.53 0.00 -1.79", "Mo 1.26 2.19 1.79", "Mo -2.53 0.00 1.79"]}}, "notes_on_the_results": {"doubts": ["The defect's moment at the core is 2.1 μB in r²SCAN, but its structure was relaxed with 0.0."]}, "run_times": ["PBEsol relaxation of the host alone in the dipole's cell, with a search for lower electronic states, in our DFT code (609 atoms): 175 s on one H200.", "a search of a defect's sites and shapes, with the learned potential PET-OMat, 2 runs (216 to 609 atoms): 39 to 66 s each on 16 vCPUs (AMD EPYC, Intel Xeon).", "PBEsol relaxation of the defect in the dipole's cell, with a search for lower electronic states, in our DFT code, 4 runs (609 atoms): 158 to 259 s each on one H200.", "PBEsol relaxation of the defect in the dipole's cell, with a search for lower electronic states, in our DFT code (609 atoms): 180 s on one H100.", "PBEsol single point of the host alone in the dipole's cell, on a finer mesh, in our DFT code (609 atoms): 38 s on one H200.", "PBEsol single point of the defect in the dipole's cell, on a finer mesh, in our DFT code, 2 runs (609 atoms): 42 to 43 s each on one H200.", "r²SCAN single point of the defect in the dipole's cell, with a search for lower electronic states, in our DFT code (609 atoms): 144 s on one H200.", "r²SCAN single point of the host alone in the dipole's cell, with a search for lower electronic states, in our DFT code (609 atoms): 256 s on one H100.", "RPBE single point of the defect in the dipole's cell, with a search for lower electronic states, in our DFT code (609 atoms): 182 s on one H200.", "RPBE single point of the host alone in the dipole's cell, with a search for lower electronic states, in our DFT code (609 atoms): 140 s on one H200.", "PBEsol relaxation of the host alone in the perfect supercell, with a search for lower electronic states, in our DFT code (216 atoms): 694 s on 16 vCPUs (AMD EPYC).", "PBEsol relaxation of the defect in the perfect supercell, with a search for lower electronic states, in our DFT code (216 atoms): 803 s on 16 vCPUs (AMD EPYC).", "PBEsol single point of the host alone in the perfect supercell, on a finer mesh, in our DFT code (216 atoms): 24 s on one H100.", "PBEsol single point of the defect in the perfect supercell, on a finer mesh, in our DFT code (216 atoms): 60 s on one H200.", "r²SCAN single point of the defect in the perfect supercell, with a search for lower electronic states, in our DFT code (216 atoms): 675 s on 16 vCPUs (AMD EPYC).", "r²SCAN single point of the host alone in the perfect supercell, with a search for lower electronic states, in our DFT code (216 atoms): 1,395 s on 16 vCPUs (AMD EPYC).", "RPBE single point of the defect in the perfect supercell, with a search for lower electronic states, in our DFT code (216 atoms): 568 s on 16 vCPUs (AMD EPYC).", "RPBE single point of the host alone in the perfect supercell, with a search for lower electronic states, in our DFT code (216 atoms): 748 s on 16 vCPUs (AMD EPYC)."]}